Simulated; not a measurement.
{"formula": "Hf4Mn", "space_group": "I4/m", "property": "magnetic ground state among collinear orders", "method": {"name": "r²SCAN", "program": "dft", "known_error": "On metals of V to Ni other than oxides and halides in our tests, it told rightly whether a magnet has a net moment or is an antiferromagnet in 82 of 96, made strong magnets' net moments 14% too large on average, and gave moments to 13 of 22 that have no magnetic order. Its competing phases and elements may have used any of our builds. Put on one zero, their energies agreed within 0.13 meV per atom in nine of ten, but about one magnetic run in fifty ended in another state."}, "notes": ["The values leave out spin–orbit coupling."], "values": {"magnetic_order": "none", "kind_of_order_is_decided_in_this_method": true, "net_moment_μB_per_formula_unit": 0.0}, "structure": {"cell": {"a": 7.801, "c": 3.231}, "sites": [["Hf", "8h", 0.233, 0.4162, 0], ["Mn", "2a", 0, 0, 0]], "relaxed_in": "r²SCAN", "starting_structure": "a guess, made by putting other elements into a known structure and scaling its cell"}, "ground_state": {"method": "r²SCAN", "program": "dft", "energy_above_hull_meV_per_atom": 82}, "notes_on_the_results": {"notes": ["No lower state came from starting with parallel or opposed spins."]}}